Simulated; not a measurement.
{"series": "Light impurities in Mo₃Al, at Al vacancies", "what_changes": "the guest", "about": "These values are gathered from the members' own records, and the series may have further members that aren't given here. A pair of members is compared in the methods that have both. The methods disagree on it if two put it in opposite orders, each by more than any stated margin, and it's otherwise too close to tell if one is within that margin. Signs are counted likewise. A percentage is null where the mean size is within the margin. Agreement between methods doesn't show that they're right.", "quantities": [{"quantity": "the static solution energy from the guest's element, with the removed atom going to its own pure element, in eV", "methods_and_checks": ["Calculated in VASP, in an ideal crystal, at r²SCAN's structures, which began from learned potentials' searches. The other methods are single points. We found no sound measurement for this sort of guest and host, so these values are unchecked."], "members": [{"member": "H", "note": "The guest's element is taken as H₂ gas.", "r²SCAN": 3.35, "r²SCAN+rVV10": 3.38, "PBEsol": 3.1, "RPBE": 3.22}, {"member": "He", "note": "The guest's element is taken as He gas.", "r²SCAN": 6.2, "r²SCAN+rVV10": 6.25, "PBEsol": 6.03, "RPBE": 5.95}, {"member": "B", "note": "The guest's element is taken as α-rhombohedral B.", "r²SCAN": 1.87, "r²SCAN+rVV10": 1.82, "PBEsol": 1.68, "RPBE": 1.77}, {"member": "C", "note": "The guest's element is taken as diamond, which is not its standard state.", "r²SCAN": 4.44, "r²SCAN+rVV10": 4.44, "PBEsol": 4.25, "RPBE": 4.14}, {"member": "N", "note": "The guest's element is taken as N₂ gas.", "r²SCAN": 3.97, "r²SCAN+rVV10": 3.88, "PBEsol": 3.66, "RPBE": 4.1}, {"member": "O", "note": "The guest's element is taken as O₂ gas.", "r²SCAN": 2.03, "r²SCAN+rVV10": 1.98, "PBEsol": 1.91, "RPBE": 2.24}, {"member": "F", "note": "The guest's element is taken as F₂ gas.", "r²SCAN": 2.28, "r²SCAN+rVV10": 2.25, "PBEsol": 2.42, "RPBE": 2.57}, {"member": "P", "note": "The guest's element is taken as P₂ gas, which is not its standard state.", "r²SCAN": -0.78, "r²SCAN+rVV10": -1.02, "PBEsol": -1.26, "RPBE": -0.45}, {"member": "Cl", "note": "The guest's element is taken as Cl₂ gas.", "r²SCAN": 4.58, "r²SCAN+rVV10": 4.39, "PBEsol": 4.13, "RPBE": 4.71}, {"member": "Ar", "note": "The guest's element is taken as Ar gas.", "r²SCAN": 10.31, "r²SCAN+rVV10": 10.15, "PBEsol": 9.64, "RPBE": 10.19}, {"member": "Br", "note": "The guest's element is taken as Br₂ gas, which is not its standard state. Its own record lists a doubt.", "r²SCAN": 4.76, "r²SCAN+rVV10": 4.53, "PBEsol": 4.13, "RPBE": 4.87}], "agreement": {"margin": 0.03, "all methods": {"on_each_member's_sign": {"agree": 11, "disagree": 0}, "on_each_pair's_order": {"agree": 52, "disagree": 2, "too_close_to_tell": 1}}, "r²SCAN+rVV10 against r²SCAN": {"on_each_member's_sign": {"agree": 11, "disagree": 0}, "on_each_pair's_order": {"agree": 54, "disagree": 1}, "mean_difference": -0.0873, "mean_absolute_difference_as_percent_of_the_mean_size": 2.5, "mean_absolute_difference_in_changes_between_members_as_percent_of_their_mean_size": 3.9}, "PBEsol against r²SCAN": {"on_each_member's_sign": {"agree": 11, "disagree": 0}, "on_each_pair's_order": {"agree": 52, "disagree": 2, "too_close_to_tell": 1}, "mean_difference": -0.302, "mean_absolute_difference_as_percent_of_the_mean_size": 8.1, "mean_absolute_difference_in_changes_between_members_as_percent_of_their_mean_size": 8.8}, "RPBE against r²SCAN": {"on_each_member's_sign": {"agree": 11, "disagree": 0}, "on_each_pair's_order": {"agree": 55, "disagree": 0}, "mean_difference": 0.0273, "mean_absolute_difference_as_percent_of_the_mean_size": 4.7, "mean_absolute_difference_in_changes_between_members_as_percent_of_their_mean_size": 8.1}}}, {"quantity": "the static binding energy of an interstitial guest to the vacancy, positive where they attract, in eV", "methods_and_checks": ["Calculated in VASP, in an ideal crystal, at r²SCAN's structures, which began from learned potentials' searches. The other methods are single points. We found no sound measurement for this sort of guest and host, so these values are unchecked."], "members": [{"member": "H", "r²SCAN": 0.93, "r²SCAN+rVV10": 0.95, "PBEsol": 0.95, "RPBE": 0.88}, {"member": "He", "r²SCAN": 2.69, "r²SCAN+rVV10": 2.72, "PBEsol": 2.56, "RPBE": 2.71}, {"member": "B", "r²SCAN": 4.42, "r²SCAN+rVV10": 4.59, "PBEsol": 4.55, "RPBE": 4.05}, {"member": "C", "r²SCAN": 1.94, "r²SCAN+rVV10": 2.05, "PBEsol": 2.05, "RPBE": 1.75}, {"member": "N", "r²SCAN": 1.59, "r²SCAN+rVV10": 1.68, "PBEsol": 1.54, "RPBE": 1.38}, {"member": "O", "r²SCAN": 1.71, "r²SCAN+rVV10": 1.77, "PBEsol": 1.77, "RPBE": 1.65}, {"member": "F", "r²SCAN": 2.59, "r²SCAN+rVV10": 2.65, "PBEsol": 2.65, "RPBE": 2.55}, {"member": "P", "r²SCAN": 7.95, "r²SCAN+rVV10": 8.15, "PBEsol": 8.06, "RPBE": 7.33}, {"member": "Cl", "r²SCAN": 5.63, "r²SCAN+rVV10": 5.78, "PBEsol": 5.61, "RPBE": 5.24}, {"member": "Ar", "r²SCAN": 6.19, "r²SCAN+rVV10": 6.32, "PBEsol": 6.11, "RPBE": 5.89}, {"member": "Br", "note": "Its own record lists a doubt.", "r²SCAN": 7.8, "r²SCAN+rVV10": 8.0, "PBEsol": 7.86, "RPBE": 7.23}], "agreement": {"margin": 0.03, "all methods": {"on_each_member's_sign": {"agree": 11, "disagree": 0}, "on_each_pair's_order": {"agree": 54, "disagree": 1}}, "r²SCAN+rVV10 against r²SCAN": {"on_each_member's_sign": {"agree": 11, "disagree": 0}, "on_each_pair's_order": {"agree": 55, "disagree": 0}, "mean_difference": 0.111, "mean_absolute_difference_as_percent_of_the_mean_size": 2.8, "mean_absolute_difference_in_changes_between_members_as_percent_of_their_mean_size": 2.6}, "PBEsol against r²SCAN": {"on_each_member's_sign": {"agree": 11, "disagree": 0}, "on_each_pair's_order": {"agree": 54, "disagree": 1}, "mean_difference": 0.0245, "mean_absolute_difference_as_percent_of_the_mean_size": 1.9, "mean_absolute_difference_in_changes_between_members_as_percent_of_their_mean_size": 3.3}, "RPBE against r²SCAN": {"on_each_member's_sign": {"agree": 11, "disagree": 0}, "on_each_pair's_order": {"agree": 55, "disagree": 0}, "mean_difference": -0.253, "mean_absolute_difference_as_percent_of_the_mean_size": 6.5, "mean_absolute_difference_in_changes_between_members_as_percent_of_their_mean_size": 8.6}}}]}